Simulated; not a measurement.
{"material": "C2/c Ba₂ZnO₃(001) on F-43m VFeSb(100)", "family": "junctions of semiconductors and insulators", "design": {"substrate": "VFeSb", "film": "Ba2ZnO3", "fit": 1}, "method": "One abrupt interface between two stoichiometric slabs in vacuum, at 0 K, with the film strained to the substrate. Indices are on the axes of each space group's standard setting. Each crystal was relaxed beforehand in r²SCAN+rVV10 in VASP. The learned potential PET-MAD ranked its faces and endings, and with D3 chose the arrangement, and but for magnetic metals and some other magnets set the film's thinning and inner displacements and each slab's far face, which DFT holds as they are. r²SCAN+rVV10 in our DFT code (PAW, 480 eV, dipole correction) relaxed up to 6 Å on each side of the interface, and the same atoms of each slab alone, for up to three pairs of endings. The values are those of the pair with the highest work of separation less the cost of its two cuts, which is the potential's less what the bare slabs gain in DFT. Band edges are those of the unstrained bulk crystals in HSE06, plus any spin–orbit shift from r²SCAN in VASP, lined up by the atoms' potentials in each slab's middle, and followed to the interface along any field there.", "check_against_measurements": {"summary": "The valence offsets were compared with published measurements on 103 pairs, whatever face was measured, and the conduction offsets on 40, many of them derived from measured gaps. They were 0.91 and 0.93 eV off (root mean square). Half of the valence offsets were within 0.38 eV, but 19 missed by over 1 eV, and the worst by 3.9 eV. Sorted afterwards, those with a face that is said to be made neutral by a partly filled plane, or with a warning of a field, did no better than predicting no change, and those with a gap of over 6 eV were about 1.2 eV off. The work and the dipole are unchecked. About a fifth of the library was added after this comparison: most of its magnets, ordered alloys and semimetals, every crystal of over 24 atoms, and those with Pr, Nd or a noble gas.", "properties": {"valence offset": {"bar": "missed, with a mean error in a change of 0.92 eV, against a bar of 0.35 and 1.76 for predicting no change", "least_change_taken_as_resolved": "0.95 eV"}, "conduction offset": {"bar": "missed, with a mean error in a change of 0.70 eV, against a bar of 0.35 and 1.42 for predicting no change", "least_change_taken_as_resolved": "0.95 eV"}}}, "known_limit": "Our DFT code often warns that a k-mesh, which is shifted off Γ, lacks the crystal's symmetry. For 107 bulk crystals with that warning, the HSE06 gaps were within 0.1 eV of VASP's. Its effect on the slabs is untested.", "warnings": ["Nothing tests how far the two crystals would react in time, or whether this interface could be grown. Other faces, endings or oxygen contents can give very different values."], "caution": "Some of these results are doubtful; see the notes after them.", "substrate": {"formula": "VFeSb", "space_group": "F-43m", "lattice_lengths_A": [5.738, 5.738, 5.738], "face": "(100)", "cells_in_the_ending": 2, "outer_planes_before_relaxing": "Fe, V₂Sb₂ at 1.4 Å, Fe₂ at 2.9 Å", "on_the_relaxed_bare_face": "each element's outermost atom lies at a depth of 0.0 Å for Fe, 0.9 Å for Sb and 1.3 Å for V", "hse06_gap_eV": 1.44, "r2scan_rvv10_gap_without_spin_orbit_coupling_eV": 0.6, "spin_orbit_coupling_included": true, "bare_ionisation_energy_eV": 4.61, "bare_electron_affinity_eV": 3.17}, "film": {"formula": "Ba2ZnO3", "space_group": "C2/c", "lattice_lengths_A": [5.803, 11.328, 12.557], "face": "(001)", "cells_in_the_ending": 1, "outer_planes_before_relaxing": "O, Ba at 0.5 Å, BaO at 1.4 Å, Zn at 1.6 Å", "on_the_relaxed_bare_face": "each element's outermost atom lies at a depth of 0.0 Å for O, 0.3 Å for Ba and 1.3 Å for Zn", "note": "The lattice lengths are the unstrained crystal's, and the bare levels the strained film's.", "hse06_gap_eV": 4.47, "r2scan_rvv10_gap_without_spin_orbit_coupling_eV": 3.44, "spin_orbit_coupling_included": true, "bare_ionisation_energy_eV": 5.19, "bare_electron_affinity_eV": 0.72}, "fit": "2 cells of Ba₂ZnO₃(001) on 4 of VFeSb(100), with [100] along [001], in 65.9 Å² and 168 atoms; the film is strained by +1.3% and −1.1% in the plane and +0.0% along its normal", "values": {"valence_offset_eV": -2.46, "conduction_offset_eV": 0.56, "work_of_separation_J_per_m2": 1.6, "shortest_distance_across_A": 1.78, "interface_dipole_eV": -1.88, "alignment": "straddling (type I), with the lower conduction edge in VFeSb and the higher valence edge in VFeSb"}, "standard_errors": {}, "definitions": {"valence_offset_eV": "The film's valence edge less the substrate's.", "conduction_offset_eV": "The film's conduction edge less the substrate's.", "work_of_separation_J_per_m2": "The energy to part the interface into two relaxed slabs, with the film still strained.", "shortest_distance_across_A": "The shortest distance between an atom of the substrate and one of the film.", "interface_dipole_eV": "How far joining raises the film's levels against the substrate's, from where a common vacuum level puts them."}, "search": ["the learned potential PET-MAD, with D3's dispersion, relaxed 32 placings, and has a work of separation of 1.53 J/m² for this one", "VFeSb(100) is made neutral by a partly filled outer plane, and ends, before relaxing and in 2 cells of its face, in Fe, V₂Sb₂ at 1.4 Å, Fe₂ at 2.9 Å", "Ba₂ZnO₃ ends, before relaxing and in one cell of its face, in O, Ba at 0.5 Å, BaO at 1.4 Å, Zn at 1.6 Å"], "other_endings": [], "bonding": "shortest distance across 1.78 Å (O–V, the film's atom first); contacts within 1.17 times their covalent radii and 0.7 Å of both atoms' shortest: O–V 3.0 per nm² at 1.78–1.93 Å, O–Fe 4.6 per nm² at 2.04–2.07 Å, Zn–Fe 1.5 per nm² at 2.55 Å, Ba–Sb 7.6 per nm² at 3.36–3.63 Å, Ba–V 4.6 per nm² at 3.54–4.16 Å", "structure": {"cell_A": [[4.058, 4.058, 0.0], [-8.115, 8.115, 0.0], [0.0, 0.0, 56.0]], "symbols": "Fe V Sb V Sb Fe Fe V Sb V Sb Fe Fe V Sb V Sb Fe Fe V Sb V Sb Fe Fe V Sb V Sb Fe Fe V Sb V Sb Fe Fe V Sb V Sb Fe Fe V Sb V Sb Fe Fe V Sb V Sb Fe Fe V Sb V Sb Fe Fe V Sb V Sb Fe Fe V Sb V Sb Fe Fe V Sb V Sb Fe Fe V Sb V Sb Fe Fe V Sb V Sb Fe Fe V Sb V Sb Fe O Ba O Ba Zn O O Zn Ba O Ba O O Ba O Ba Zn O O Zn Ba O Ba O O Ba O Ba Zn O O Zn Ba O Ba O O Ba O Ba Zn O O Zn Ba O Ba O O Ba O Ba Zn O O Zn Ba O Ba O O Ba O Ba Zn O O Zn Ba O Ba O", "substrate_atoms": 96, "positions_from_the_learned_potential_A": [[-0.0, 6.09, 7.45], [-5.78, 10.15, 8.75], [-0.01, 3.74, 8.37], [1.7, 6.09, 8.75], [-0.01, 0.32, 8.37], [-2.03, 4.06, 9.99], [2.02, 4.06, 9.99], [-0.0, 0.0, 11.37], [-2.03, 2.03, 11.47], [0.0, 4.06, 11.37], [2.03, 2.03, 11.47], [-0.0, 6.09, 12.86], [0.0, 2.03, 12.86], [2.03, 2.03, 14.3], [-0.0, 4.06, 14.3], [-2.03, 2.03, 14.3], [0.0, 0.0, 14.3], [-2.03, 4.06, 15.73], [2.03, 4.06, 15.73], [-8.12, 8.12, 17.17], [-2.03, 2.03, 17.17], [0.0, 4.06, 17.17], [2.03, 2.03, 17.17], [0.0, 6.09, 18.6], [0.0, 2.03, 18.6], [2.03, 2.03, 20.04], [0.0, 4.06, 20.04], [-2.03, 2.03, 20.04], [0.0, 0.0, 20.04], [-2.03, 4.06, 21.47], [2.03, 4.06, 21.47], [-8.12, 8.12, 22.9], [-2.03, 2.03, 22.9], [0.0, 4.06, 22.9], [2.03, 2.03, 22.9], [0.0, 6.09, 24.34], [0.0, 2.03, 24.34], [2.04, 2.05, 25.74], [-0.03, 4.06, 25.8], [2.02, 6.08, 25.77], [-8.09, 8.12, 25.73], [-2.08, 4.19, 27.24], [2.07, 4.09, 27.16], [0.01, 0.16, 28.51], [1.86, 6.15, 28.6], [0.07, 4.02, 28.73], [-5.86, 10.11, 28.53], [0.06, 2.23, 29.61], [-4.06, 10.15, 7.45], [-1.72, 6.09, 8.75], [-4.06, 7.79, 8.37], [-2.35, 10.15, 8.75], [-4.06, 4.38, 8.37], [-6.09, 8.12, 9.99], [-2.03, 8.12, 9.99], [-4.06, 4.06, 11.37], [-6.09, 6.09, 11.47], [-4.06, 8.12, 11.37], [-2.03, 6.09, 11.47], [-4.06, 10.14, 12.86], [-4.06, 6.09, 12.86], [-2.03, 6.09, 14.3], [-4.06, 8.12, 14.3], [-6.09, 6.09, 14.3], [-4.06, 4.06, 14.3], [-6.09, 8.12, 15.73], [-2.03, 8.12, 15.73], [-4.06, 4.06, 17.17], [-6.09, 6.09, 17.17], [-4.06, 8.12, 17.17], [-2.03, 6.09, 17.17], [-4.06, 10.14, 18.6], [-4.06, 6.09, 18.6], [-2.03, 6.09, 20.04], [-4.06, 8.12, 20.04], [-6.09, 6.09, 20.04], [-4.06, 4.06, 20.04], [-6.09, 8.12, 21.47], [-2.03, 8.12, 21.47], [-4.06, 4.06, 22.9], [-6.09, 6.09, 22.9], [-4.06, 8.12, 22.9], [-2.03, 6.09, 22.9], [-4.06, 10.14, 24.34], [-4.06, 6.09, 24.34], [-2.03, 6.09, 25.84], [-4.05, 8.11, 25.76], [-2.03, 10.14, 25.8], [-4.06, 4.06, 25.75], [-6.08, 8.02, 27.19], [-2.02, 8.12, 27.23], [-4.09, 4.34, 28.52], [-2.26, 10.1, 28.77], [-4.11, 7.86, 28.58], [-1.86, 6.17, 28.83], [-4.16, 6.14, 30.04], [-4.87, 9.38, 48.55], [-3.17, 11.19, 48.23], [3.09, 4.57, 47.4], [1.54, 2.48, 47.2], [1.94, 6.17, 47.23], [-0.99, 3.32, 46.11], [-5.85, 8.1, 46.06], [0.14, 4.42, 44.98], [-0.24, 0.72, 44.8], [1.69, 3.21, 44.59], [-4.76, 9.3, 43.88], [-6.85, 7.12, 43.33], [-0.99, 1.71, 42.5], [0.99, 3.55, 41.98], [-5.49, 9.61, 41.25], [-7.6, 8.11, 41.01], [-3.93, 8.47, 40.87], [-2.78, 9.6, 39.77], [2.06, 4.78, 39.79], [-5.69, 6.7, 38.7], [-5.32, 10.38, 38.56], [-6.87, 8.24, 38.32], [-0.78, 1.78, 37.59], [1.12, 3.82, 37.06], [-4.36, 9.6, 36.24], [-6.51, 7.55, 35.73], [-0.39, 1.14, 35.08], [2.08, 3.0, 34.95], [-1.68, 2.6, 34.63], [-0.55, 3.79, 33.57], [-5.27, 8.51, 33.43], [0.8, 4.7, 32.42], [0.34, 1.35, 32.56], [2.43, 3.75, 32.63], [-4.34, 10.15, 31.49], [0.07, 0.3, 30.28], [-2.84, 3.29, 48.55], [-1.14, 5.11, 48.23], [-3.0, 6.6, 47.4], [-0.49, 8.56, 47.2], [-4.15, 8.2, 47.23], [-3.02, 9.4, 46.11], [0.24, 6.07, 46.06], [-5.95, 6.45, 44.98], [-2.27, 6.81, 44.8], [-4.4, 5.24, 44.59], [-2.74, 3.22, 43.88], [-0.76, 5.09, 43.33], [-3.01, 7.8, 42.5], [-5.1, 5.58, 41.98], [-3.46, 3.53, 41.25], [-1.52, 6.08, 41.01], [-1.9, 2.38, 40.87], [-0.75, 3.51, 39.77], [-4.03, 6.81, 39.79], [0.4, 4.67, 38.7], [-3.29, 4.3, 38.56], [-0.78, 6.21, 38.32], [-2.81, 7.86, 37.59], [-4.97, 5.85, 37.06], [-2.33, 3.51, 36.24], [-0.46, 5.52, 35.71], [-2.44, 7.21, 34.89], [-4.0, 5.1, 34.77], [-3.63, 8.74, 34.55], [-2.4, 9.81, 33.37], [0.73, 6.47, 33.38], [-5.3, 6.93, 32.18], [-1.73, 7.5, 32.19], [-3.67, 5.82, 31.98], [-2.22, 3.79, 31.48], [0.15, 3.95, 30.66]], "relaxed_positions_A": [[-0.0, 6.09, 7.45], [-5.78, 10.15, 8.75], [-0.01, 3.74, 8.37], [1.7, 6.09, 8.75], [-0.01, 0.32, 8.37], [-2.03, 4.06, 9.99], [2.02, 4.06, 9.99], [-0.0, 0.0, 11.37], [-2.03, 2.03, 11.47], [0.0, 4.06, 11.37], [2.03, 2.03, 11.47], [0.0, 6.09, 12.86], [0.0, 2.03, 12.86], [2.03, 2.03, 14.3], [0.0, 4.06, 14.3], [-2.03, 2.03, 14.3], [0.0, 0.0, 14.3], [-2.03, 4.06, 15.73], [2.03, 4.06, 15.73], [-8.12, 8.12, 17.17], [-2.03, 2.03, 17.17], [0.0, 4.06, 17.17], [2.03, 2.03, 17.17], [0.0, 6.09, 18.6], [0.0, 2.03, 18.6], [2.03, 2.03, 20.04], [0.0, 4.06, 20.04], [-2.03, 2.03, 20.04], [0.0, 0.0, 20.04], [-2.03, 4.06, 21.47], [2.03, 4.06, 21.47], [-8.12, 8.12, 22.9], [-2.03, 2.03, 22.9], [0.0, 4.06, 22.9], [2.03, 2.03, 22.9], [0.0, 6.09, 24.34], [0.0, 2.03, 24.34], [2.04, 2.04, 25.75], [-0.03, 4.07, 25.8], [2.03, 6.08, 25.77], [-8.08, 8.11, 25.74], [-2.08, 4.19, 27.25], [2.06, 4.09, 27.16], [0.03, 0.2, 28.55], [1.89, 6.15, 28.59], [0.08, 4.02, 28.75], [-5.85, 10.12, 28.53], [0.08, 2.18, 29.63], [-4.06, 10.15, 7.45], [-1.72, 6.09, 8.75], [-4.06, 7.79, 8.37], [-2.35, 10.15, 8.75], [-4.06, 4.38, 8.37], [-6.09, 8.12, 9.99], [-2.03, 8.12, 9.99], [-4.06, 4.06, 11.37], [-6.09, 6.09, 11.47], [-4.06, 8.12, 11.37], [-2.03, 6.09, 11.47], [-4.06, 10.14, 12.86], [-4.06, 6.09, 12.86], [-2.03, 6.09, 14.3], [-4.06, 8.12, 14.3], [-6.09, 6.09, 14.3], [-4.06, 4.06, 14.3], [-6.09, 8.12, 15.73], [-2.03, 8.12, 15.73], [-4.06, 4.06, 17.17], [-6.09, 6.09, 17.17], [-4.06, 8.12, 17.17], [-2.03, 6.09, 17.17], [-4.06, 10.14, 18.6], [-4.06, 6.09, 18.6], [-2.03, 6.09, 20.04], [-4.06, 8.12, 20.04], [-6.09, 6.09, 20.04], [-4.06, 4.06, 20.04], [-6.09, 8.12, 21.47], [-2.03, 8.12, 21.47], [-4.06, 4.06, 22.9], [-6.09, 6.09, 22.9], [-4.06, 8.12, 22.9], [-2.03, 6.09, 22.9], [-4.06, 10.14, 24.34], [-4.06, 6.09, 24.34], [-2.04, 6.1, 25.84], [-4.05, 8.12, 25.76], [-2.02, 10.12, 25.82], [-4.06, 4.05, 25.74], [-6.08, 8.02, 27.22], [-2.02, 8.11, 27.23], [-4.09, 4.31, 28.52], [-2.23, 10.07, 28.79], [-4.1, 7.82, 28.61], [-1.87, 6.17, 28.85], [-4.15, 6.12, 30.11], [-4.92, 9.4, 48.6], [-3.21, 11.21, 48.28], [3.05, 4.59, 47.44], [1.5, 2.49, 47.24], [1.9, 6.18, 47.27], [-1.04, 3.33, 46.15], [-5.89, 8.12, 46.11], [0.1, 4.44, 45.02], [-0.28, 0.74, 44.84], [1.64, 3.23, 44.63], [-4.81, 9.32, 43.92], [-6.89, 7.13, 43.38], [-1.03, 1.73, 42.55], [0.95, 3.57, 42.02], [-5.53, 9.63, 41.29], [-7.65, 8.12, 41.05], [-3.97, 8.48, 40.92], [-2.82, 9.62, 39.82], [2.02, 4.8, 39.83], [-5.73, 6.72, 38.74], [-5.36, 10.4, 38.61], [-6.91, 8.26, 38.37], [-0.82, 1.79, 37.63], [1.08, 3.83, 37.11], [-4.4, 9.62, 36.29], [-6.53, 7.55, 35.74], [-0.44, 1.14, 35.15], [2.04, 3.01, 34.97], [-1.7, 2.61, 34.66], [-0.56, 3.78, 33.61], [-5.29, 8.53, 33.51], [0.78, 4.69, 32.43], [0.33, 1.34, 32.6], [2.42, 3.75, 32.67], [-4.34, 10.16, 31.53], [0.09, 0.27, 30.33], [-2.89, 3.31, 48.6], [-1.18, 5.12, 48.28], [-3.04, 6.62, 47.44], [-0.53, 8.58, 47.24], [-4.19, 8.21, 47.27], [-3.07, 9.42, 46.15], [0.19, 6.09, 46.11], [-5.99, 6.46, 45.02], [-2.31, 6.82, 44.84], [-4.44, 5.26, 44.63], [-2.78, 3.23, 43.92], [-0.8, 5.1, 43.38], [-3.06, 7.82, 42.55], [-5.14, 5.6, 42.02], [-3.51, 3.54, 41.29], [-1.56, 6.09, 41.05], [-1.94, 2.4, 40.92], [-0.79, 3.53, 39.82], [-4.07, 6.83, 39.83], [0.36, 4.69, 38.74], [-3.33, 4.31, 38.61], [-0.83, 6.23, 38.37], [-2.85, 7.88, 37.63], [-5.01, 5.86, 37.11], [-2.37, 3.53, 36.29], [-0.49, 5.53, 35.71], [-2.46, 7.22, 34.99], [-4.04, 5.12, 34.76], [-3.65, 8.75, 34.61], [-2.4, 9.84, 33.49], [0.71, 6.46, 33.4], [-5.31, 6.98, 32.21], [-1.78, 7.54, 32.2], [-3.7, 5.8, 32.1], [-2.24, 3.81, 31.49], [0.14, 3.94, 30.67]], "largest_force_eV_per_A": 0.014}, "notes_on_the_results": {"warnings": ["Alone, the slab of VFeSb has states deep in its gap, as a face that isn't fully reconstructed does. Its bare levels, the dipole and the work may therefore be far from a real surface's, and so may the line-up where the crystals hardly bond.", "The joined cell has next to no gap in r²SCAN, so the offsets depend on how the states there are filled.", "The joined cell has rearranged, moving an atom of O in Ba₂ZnO₃ by 1.9 Å, and another search could end elsewhere.", "The crystals have begun to react or mix, and the values include that. These atoms have lost at least half of their shortest bonds to their own crystal, and are bonded to the other: 1 O of Ba₂ZnO₃ (from Zn to V)."]}, "run_times": ["structure search with the learned potential PET-MAD and D3 (168 atoms): 527 s on 16 vCPUs (AMD EPYC).", "r²SCAN+rVV10 potentials and edges of a bulk crystal in our DFT code, 2 runs (3 to 24 atoms): 7 to 14 s each on 16 vCPUs (AMD EPYC, Intel Xeon).", "HSE06 band edges of a bulk crystal in our DFT code (3 atoms): 13 s on 16 vCPUs (AMD EPYC).", "HSE06 band edges of a bulk crystal in our DFT code (24 atoms): 9 s on 60 vCPUs (AMD EPYC).", "r²SCAN+rVV10 relaxation of a slab in our DFT code, 3 runs (72 to 168 atoms): 49 to 802 s each on 16 vCPUs (AMD EPYC).", "r²SCAN+rVV10 single point of a slab in our DFT code, 3 runs (72 to 168 atoms): 28 to 304 s each on 16 vCPUs (AMD EPYC)."]}